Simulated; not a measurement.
{"formula": "Ba2Bi2O7", "space_group": "Imma", "property": "Seebeck coefficient against doping and temperature", "of": {"carriers": "electrons"}, "method": {"name": "Boltzmann equation at a constant relaxation time, on HSE06's bands with spin–orbit coupling, as our own script fitted them to its levels and r²SCAN's", "program": "The DFT code and BoltzTraP2 26.3.1", "known_error": "In our tests on 16 doped crystals with gaps under 1 eV in r²SCAN, it missed 66 measured coefficients by 20 μV/K in the median, and nine in ten by under 70."}, "notes": ["BoltzTraP2 interpolated the bands from 125 k-points that symmetry leaves distinct, and misses further points near the edges by about 2 meV.", "Each mass is that of one parabolic band with as many electrons and the same conductivity or Seebeck coefficient.", "The values without an axis are for grains of all orientations side by side.", "While one sign of carrier conducts, the coefficient depends on how the relaxation time changes with energy, and not on its length. The second set of values has scattering in proportion to the density of states, which in doped crystals missed measurements by more, nearly always falling short, and sometimes had the wrong sign.", "The highest power factor is sought among the dopings of 10¹⁷ to 10²¹ per cm³ that give the coefficient the carriers' own sign, and leave the Fermi level within 0.5 eV of the gap.", "Doping only moves the Fermi level in the static crystal's bands, which is crude at 10²¹ per cm³. Phonon drag and polarons are left out, and whether the crystal can be so doped or so heated isn't calculated."], "caution": "Some of these results are doubtful; see the notes after them.", "values": {"net_doping_per_cm3": [1e+18, 1e+19, 1e+20, 1e+21], "seebeck_coefficient_microvolt_per_K": {"300 K": [-352, -168, -48, null], "600 K": [-443, -250, -92, null], "900 K": [-497, -302, -129, null]}, "seebeck_coefficient_with_scattering_by_density_of_states_microvolt_per_K": {"300 K": [-303, -127, -27, null], "600 K": [-392, -201, -56, null], "900 K": [-444, -249, -83, null]}, "seebeck_coefficient_by_axis_microvolt_per_K": {"a": {"300 K": [-353, -169, -49, null], "600 K": [-445, -252, -94, null], "900 K": [-501, -305, -133, null]}, "b": {"300 K": [-353, -168, -49, null], "600 K": [-444, -251, -93, null], "900 K": [-499, -304, -130, null]}, "c": {"300 K": [-351, -166, -46, null], "600 K": [-440, -247, -88, null], "900 K": [-493, -298, -124, null]}}, "conductivity_over_relaxation_time_1e18_per_ohm_m_s": {"300 K": [0.083, 0.81, 7.3, null], "600 K": [0.079, 0.78, 7.2, null], "900 K": [0.075, 0.75, 7.0, null]}, "conductivity_over_relaxation_time_by_axis_1e18_per_ohm_m_s": {"a": {"300 K": [0.073, 0.72, 6.7, null], "600 K": [0.07, 0.7, 6.6, null], "900 K": [0.068, 0.68, 6.5, null]}, "b": {"300 K": [0.088, 0.86, 7.9, null], "600 K": [0.084, 0.83, 7.8, null], "900 K": [0.081, 0.8, 7.6, null]}, "c": {"300 K": [0.087, 0.86, 7.4, null], "600 K": [0.082, 0.81, 7.2, null], "900 K": [0.077, 0.76, 6.9, null]}}, "undoped_seebeck_coefficient_microvolt_per_K": {"900 K": -636}, "undoped_seebeck_coefficient_with_scattering_by_density_of_states_microvolt_per_K": {"900 K": -805}, "undoped_seebeck_coefficient_by_axis_microvolt_per_K": {"a": {"900 K": -803}, "b": {"900 K": -748}, "c": {"900 K": -420}}, "undoped_conductivity_over_relaxation_time_1e18_per_ohm_m_s": {"900 K": 0.0012}, "undoped_conductivity_over_relaxation_time_by_axis_1e18_per_ohm_m_s": {"a": {"900 K": 0.00097}, "b": {"900 K": 0.0012}, "c": {"900 K": 0.0014}}, "undoped_carriers_of_each_sign_per_cm3": {"900 K": 1.4e+16}, "fermi_level_above_the_conduction_band_bottom_eV": {"300 K": [-0.04, 0.04, 0.22, null], "600 K": [-0.14, -0.01, 0.21, null], "900 K": [-0.26, -0.07, 0.19, null]}, "conductivity_mass_in_electron_masses": {"300 K": [0.34, 0.35, 0.38, null], "600 K": [0.36, 0.36, 0.39, null], "900 K": [0.37, 0.38, 0.4, null]}, "seebeck_mass_in_electron_masses": {"300 K": [0.33, 0.33, 0.35, null], "600 K": [0.34, 0.34, 0.35, null], "900 K": [0.34, 0.35, 0.36, null]}, "highest_power_factor_over_relaxation_time_1e10_W_per_m_K2_s": {"300 K": 2.4, "600 K": 6.5, "900 K": 12}, "doping_at_that_power_factor_per_cm3": {"300 K": 2e+19, "600 K": 5e+19, "900 K": 9e+19}, "seebeck_coefficient_at_that_power_factor_microvolt_per_K": {"300 K": -133, "600 K": -134, "900 K": -136}, "gap_of_these_bands_eV": 1.47}, "structure": {"cell": {"a": 8.011, "b": 11.038, "c": 8.175}, "sites": [["Ba", "4a", 0, 0, 0], ["Ba", "4c", 0.25, 0.25, 0.25], ["Bi", "4b", 0, 0, 0.5], ["Bi", "4d", 0.25, 0.25, 0.75], ["O", "4e", 0, 0.25, 0.8512], ["O", "8h", 0, 0.0915, 0.2851], ["O", "16j", 0.204, 0.1192, 0.5673]], "relaxed_in": "r²SCAN", "starting_structure": "a guess, made by putting other elements into another crystal's structure, and relaxing or resizing it with learned potentials"}, "ground_state": {"method": "r²SCAN", "program": "dft", "energy_above_hull_meV_per_atom": 0, "magnetic_order": "none"}, "notes_on_the_results": {"notes": ["The bands are r²SCAN's, corrected by a fit to HSE06's own levels at 48 k-points. Near the edges the fit misses a point that is left out of it by about 14 meV, on average.", "The bands have a gap of 1.47 eV, against a gap of 0.63 eV in r²SCAN with spin–orbit coupling.", "Within 0.3 eV of their bottom, the conduction bands have minima at Γ (one valley). Near the valence band's top the fit misses one of HSE06's own levels by 54 meV.", "The undoped values hang on the gap, and the coefficient above all on the assumption that electrons and holes have the same relaxation time. At 900 K they hold only for a perfect crystal, since a real one's defects can outnumber so few carriers. At 900 K the coefficient can be tens of μV/K off, since the sums count no state over 18 kT from the Fermi level. At 300 and 600 K the gap is too wide for the sums to give them.", "A null Seebeck coefficient at one doping is where the Fermi level would lie over 0.5 eV beyond the gap, which wasn't calculated.", "The remaining notes are on the crystal's structure and ground state.", "At its size, the gap in r²SCAN is typically 20 to 40% too narrow, by our tests, and can be under half the real one."]}, "run_times": {"this_property": ["r²SCAN+SOC single point with band energies, 5 runs (22 atoms, 4×4×4 k-mesh): from 46 s (bands at 31 k-points) to 84 s (bands at 58 k-points) on 16 vCPUs (Intel Xeon), summing to 5.2 min.", "Gaussian-process model of a hybrid's correction to the bands, 4 runs: 1 to 2 s each on 4 vCPUs, summing to 6 s.", "HSE06+SOC single point with band energies, 6 runs (22 atoms, 16 k-points, light settings): from 2.3 min to 3.1 min (both of those: bands at 6 k-points) on 32 vCPUs (Intel Xeon), summing to 16 min.", "BoltzTraP2, band interpolation and Boltzmann transport (22 atoms, 20 bands, 125 irreducible k-points): 7 s on 4 vCPUs (AMD EPYC).", "BoltzTraP2, band interpolation and search for valleys (22 atoms, 20 bands, 125 irreducible k-points): 2 s on 4 vCPUs (AMD EPYC).", "Together these used 10 vCPU-hours."]}}